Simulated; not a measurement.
{"property": "local vibrational modes of a defect", "host": "silicon", "formula": "Si", "defect": "Zn on a site of Si paired with an interstitial Li", "symbol": "Zn_Si–Li_i", "charge": "-1", "space_group_of_the_host": "Fd-3m", "series": ["Local modes of an interstitial Li paired with another defect, in silicon", "Local modes of Zn_Si–Li_i in silicon, by charge", "Local modes of Zn_Si–Li_i(-1) across hosts"], "method": "Every value is calculated by DFT, and not measured, in the plane-wave PAW program VASP 6.6.1, and is in the meta-GGA r²SCAN unless it's under another method's name. The cell has 216 sites, on the lattice of r²SCAN in our DFT code, with one mean-value k-point, a cutoff of 500 eV and the PAW files Li_sv_GW, Si and Zn_GW. Its charge has a uniform background, and its forces no correction for that. Each run began with a rough one in PBEsol, from neutral atoms, whose mismatch in charge can set off a BRMIX warning there. The form and spin that it starts from were the lowest at this charge in HSE06, in a search of many sites, shapes and spins in our DFT code, on an earlier build, in which this charge is stable for some Fermi levels. That leaves out states whose carrier spreads into the host's bands. Such a search misses a lower form in about 4% of cases. r²SCAN relaxed that start, and moved the light atom (Li#1) by ±0.02 Å along three axes. The other force constants began as the perfect supercell's in r²SCAN, with guessed springs for new bonds. Those that a local mode needs were then calculated, by further moves along it, until at least 95% of it lay along calculated moves. That analysis is by our own code. To compare methods, r²SCAN, the screened hybrid HSE06 and the GGAs PBEsol and RPBE were each set to relax the defect in a cell of 64 sites with one k-point, and to move one light atom there along its stiffest axis. All keep that one lattice. Each method's own would change its values. There is no dispersion term, spin–orbit coupling, temperature or zero-point expansion of the lattice.", "lab_check": "For modes of heavier atoms, r²SCAN passed a check against 45 measured lines in semiconductors, with none in an oxide. It found no mode for one. Its harmonic values of the rest were 2.0% off on average and 9% at worst, and its changes between defects in one host were 8% off, with the right sign in 269 of the 270 that were over 3%. HSE06 was about 2% off, and PBEsol and RPBE 3 to 4% too low. Over both H and heavier atoms, 45 isotope shifts were 4.6% off. Most of the measured lines were read in abstracts, reviews and tables, and no mode in a gap of the host's bands was among them.", "known_error": "In four defects in silicon, a 2×2×2 k-mesh changed the local modes in this cell by at most 1.3%. But it changed the two of H beside Pt by 6% and 25%, and H beside Ag didn't converge on it, so a defect with a deep level and a soft bond can be much further off. Harder PAW files at 950 eV changed 115 defects' modes by 0.5% on average and 7% at most. Moving every atom changed three defects' by at most 0.2%. A mode near a band's edge can count as local in one cell and not in another, and one can be missed if it's weakly localised, above all in a gap, or if it lies mostly on a displaced neighbour. Under 1,000 cm⁻¹ HSE06's values, which come from its forces, are now and then rough. ", "definitions": "A local mode here lies outside the perfect crystal's phonon bands (over 1% above their top, or in a gap and 2.5% clear of them), and has at least 30% of its kinetic energy on the light atoms and their neighbours. The defect's other atoms may have modes of their own, which are given apart, and only where they were calculated and lie over 2% above the bands. The point group is that of the atoms within about 3 Å of the defect, to 0.05 Å. Modes that it makes degenerate are given as one, at their mean, since the cell's shape and its k-points can split them, and can lower the point group too. Wavenumbers are harmonic unless they're called anharmonic, and are for each element's commonest isotope. Whether a mode shows in infrared absorption or Raman scattering isn't calculated. A light atom's force constants and own wavenumbers are with every other atom held, along its three principal axes, and aren't lines of a spectrum. Its quartiles are those of the wavenumbers among which its kinetic energy along that axis is shared once all atoms move. Inside the host's bands these are rough, since they rest mostly on the perfect crystal's force constants, and are no sharp lines. A small v is a vacancy.", "structure_in_r²SCAN": {"shape": "One Li lies between the sites, with 1 Zn at 2.33 Å and 9 Si at 2.50 to 2.81 Å. One Zn lies on a 4-fold site of Si, with 4 Si at 2.30 to 2.40 Å and 1 Li at 2.33 Å. Those two atoms are 2.33 Å apart.", "point_group": "C3v", "atoms_Å": {"Li#1": "0.000 0.000 0.000", "Zn#2": "-1.346 1.345 -1.347", "Si#3": "1.488 -1.491 -1.343", "Si#4": "1.488 1.343 1.491", "Si#5": "-1.348 -1.490 1.489", "Si#6": "0.077 2.633 0.086", "Si#7": "0.076 -0.087 -2.635", "Si#8": "-2.638 -0.082 0.078", "Si#9": "2.807 -0.089 0.089", "Si#10": "0.084 -0.089 2.810", "Si#11": "0.084 -2.810 0.089"}, "largest_force_left_eV/Å": 0.007}, "electrons_in_r²SCAN": {"net_spin_μB": 0, "least_gap_within_one_spin_at_the_k_point_eV": 0.94, "energies_of_other_net_spins_above_it_unrelaxed_with_64_sites_and_one_k_point_eV": {"2 μB": 1.05}}, "top_of_the_host's_phonon_bands_in_r²SCAN": "519 cm⁻¹, from the force constants of a perfect cell of 216 sites.", "local_modes": "In r²SCAN none was found about Li#1, whose motion is shared among the host's own modes, or only weakly localised.", "light_atoms_in_r²SCAN": [{"atom": "Li#1", "neighbours_Å": {"Zn#2": 2.332, "Si#3": 2.498, "Si#4": 2.498, "Si#5": 2.501, "Si#6": 2.635, "Si#7": 2.637, "Si#8": 2.641, "Si#9": 2.809, "Si#10": 2.812, "Si#11": 2.813}, "principal_axes": [{"axis": "-0.61 0.54 -0.59", "force_constant_eV/Å²": 4.86, "own_wavenumber_cm⁻¹": 434, "quartiles_cm⁻¹": [410, 440, 480]}, {"axis": "-0.54 0.26 0.80", "force_constant_eV/Å²": 3.78, "own_wavenumber_cm⁻¹": 383, "quartiles_cm⁻¹": [320, 360, 420]}, {"axis": "0.58 0.80 0.13", "force_constant_eV/Å²": 3.74, "own_wavenumber_cm⁻¹": 381, "quartiles_cm⁻¹": [320, 360, 400]}]}], "own_wavenumber_of_Li#1_along_its_stiffest_axis": {"by_method_with_64_sites_and_one_k_point_cm⁻¹": {"r²SCAN": 442, "HSE06": 434, "PBEsol": 430, "RPBE": 435, "r²SCAN with harder PAW files at 950 eV": 439}, "methods'_range_as_%_of_their_mean": 2.6}, "bonds_by_method_with_64_sites_and_one_k_point_Å": {"Li#1–Zn#2": {"r²SCAN": 2.327, "HSE06": 2.333, "PBEsol": 2.34, "RPBE": 2.349, "r²SCAN with harder PAW files at 950 eV": 2.332}}, "host_crystal": {"primitive_cell_Å": ["0.0000 2.7221 -2.7221", "-2.7221 -2.7221 0.0000", "0.0000 2.7221 2.7221"], "supercell_matrices": {"216 sites": [[-3, -6, -3], [-3, 0, 3], [-3, 0, -3]], "64 sites": [[-2, -4, -2], [-2, 0, 2], [-2, 0, -2]]}}, "run_times": ["r²SCAN relaxation, force constants and local modes, in VASP, in the main cell (217 atoms): 15,800 s on 32 vCPUs (AMD EPYC).", "r²SCAN relaxation and displacements, in VASP, in the small cell (65 atoms): 296 s on 16 vCPUs (AMD EPYC).", "HSE06 relaxation and displacements, in VASP, in the small cell (65 atoms): 1,132 s on 16 vCPUs (AMD EPYC).", "PBEsol relaxation and displacements, in VASP, in the small cell (65 atoms): 60 s on 16 vCPUs (Intel Xeon).", "RPBE relaxation and displacements, in VASP, in the small cell (65 atoms): 149 s on 16 vCPUs (AMD EPYC).", "r²SCAN relaxation and displacements, in VASP, in the small cell, with harder PAW files at 950 eV (65 atoms): 8,567 s on 16 vCPUs (AMD EPYC).", "r²SCAN single point at another spin, in VASP, in the small cell (65 atoms): 99 s on 16 vCPUs (AMD EPYC)."]}